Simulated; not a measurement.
{"formula": "CrSbTe", "space_group": "P2_13", "property": "orbital make-up of the electronic states", "method": {"name": "r²SCAN, with Löwdin's projections of the states", "program": "our DFT code", "known_error": "In our tests on 61 crystals, our DFT code and VASP agreed within 0.05 eV on a centre and 1 point on a share nine times in ten, but another choice of orbitals often changes a share by 10 to 60% of itself, and typically moves a centre by 0.1 eV, or by 0.3 for an early metal's d and 0.7 for a metal's p."}, "notes": ["Our DFT code projects the states on free atoms' orbitals, made orthogonal by Löwdin's method, and our own script averages over energy, so counts and shares are approximate.", "A shell's centre is the mean energy of the middle 80% of its filled states, over all its element's atoms, and its marks are the means around their 10% and 90% points. Its count includes its share of the bonds, so a formally empty shell has one too.", "Energies are from the valence-band top, and states are counted down to −17 eV. A shell may have gaps between its marks, so its centre is a mean and needn't be a level. Weight in a distant band can pull a mark far out, and the centre too.", "The shares of the highest filled and the lowest empty state are means over any states that are degenerate with them. Those within 0.3 eV can differ, since a flatter band nearby can outweigh that state.", "The rest of the states lies in shells that aren't named, such as most elements' outer s, or in no orbital, as between the atoms. Most metals' empty p shells aren't projected on, so their neighbours' counts and shares take in part of that weight.", "These states are calculated without spin–orbit coupling, which would split Sb 5p and Te 5p.", "The remaining notes are on the crystal's structure and ground state.", "r²SCAN can choose the wrong magnetic order, or give one to a crystal that really has none."], "caution": "The crystal's structure or ground state is in some doubt; see the notes after the results.", "structure": {"cell": {"a": 6.674}, "sites": [["Cr", "4a", 0.2494, 0.2494, 0.2494], ["Sb", "4a", 0.6262, 0.6262, 0.6262], ["Te", "4a", 0.8705, 0.8705, 0.8705]], "relaxed_in": "r²SCAN", "starting_structure": "a guess, made by putting other elements into a known structure and scaling its cell"}, "values": {"filled_shells": {"Cr 3d": {"electrons_per_atom": 4.9, "centre_eV": -1.69, "lower_mark_eV": -3.5, "upper_mark_eV": -0.8}, "Sb 5s": {"electrons_per_atom": 1.7, "centre_eV": -8.58, "lower_mark_eV": -10.5, "upper_mark_eV": -5.2}, "Sb 5p": {"electrons_per_atom": 3.5, "centre_eV": -2.09, "lower_mark_eV": -5.3, "upper_mark_eV": -0.4}, "Te 5s": {"electrons_per_atom": 1.8, "centre_eV": -11.28, "lower_mark_eV": -12.2, "upper_mark_eV": -7.3}, "Te 5p": {"electrons_per_atom": 4.3, "centre_eV": -2.9, "lower_mark_eV": -5.3, "upper_mark_eV": -0.8}}, "shares_within_0.3_eV_of_the_valence_band_top_percent": {"Sb 5p": 50, "Te 5p": 28, "Cr 3d": 16, "Te 5s": 1, "Sb 5s": 1, "the rest": 5}, "shares_within_0.3_eV_of_the_conduction_band_bottom_percent": {"Cr 3d": 60, "Te 5p": 14, "Sb 5p": 11, "Sb 5s": 8, "Te 5s": 5, "the rest": 3}, "shares_of_the_highest_filled_state_percent": {"Sb 5p": 58, "Te 5p": 29, "Cr 3d": 8, "Te 5s": 1, "the rest": 4}, "shares_of_the_lowest_empty_state_percent": {"Cr 3d": 69, "Te 5p": 9, "Sb 5s": 8, "Sb 5p": 6, "Te 5s": 5, "the rest": 3}, "other_spins_edge_below_the_valence_band_top_eV": 0.03, "other_spins_edge_above_the_conduction_band_bottom_eV": 0.61, "top_and_bottom_have_opposite_spins": true}, "ground_state": {"method": "r²SCAN", "program": "our DFT code", "energy_above_hull_meV_per_atom": 39, "magnetic_order": "ferromagnetic"}, "notes_on_the_results": {"notes": ["The remaining notes are on the crystal's structure and ground state.", "Without a U, the gap in r²SCAN of a compound with moments on an open d shell can be several times too narrow."]}, "run_times": {"this_property": ["Our DFT code, r²SCAN single point with density of states (12 atoms, 5×5×5 k-mesh, 9×9×9 k-mesh for the density of states, spin-polarised): 45 s on 16 vCPUs (AMD EPYC)."]}}